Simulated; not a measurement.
{"formula": "CaNb2F12", "space_group": "C2", "property": "Bader charges", "method": {"name": "r²SCAN+rVV10, with Bader's analysis of the density", "program": "our DFT code", "known_error": "In our tests on over 100 crystals, our DFT code's and VASP's mean charges of an element differed by 0.01 e in the median, and by about 0.3 e at most, in perchlorates, where our DFT code's match a calculation with all the electrons."}, "notes": ["Sites are numbered by element in the order of the structure's list, and are given only where an element's atoms differ by 0.05 e or more.", "A Bader charge is not an oxidation state: in a salt it's usually smaller, and in an alloy it also counts how the atoms share the space.", "Our own script averages the atoms' charges, and gives any maximum of the density on a bond between two like atoms of a non-metal or metalloid to those atoms.", "The remaining notes are on the crystal's structure and ground state.", "The gap of a halide in r²SCAN+rVV10 is typically 25 to 35% too narrow, by our tests."], "values": {"mean_charges_e": {"Ca": 1.72, "Nb": 3.16, "F": -0.67}, "charges_of_unlike_sites_e": {"F1": -0.73, "F2": -0.73, "F3": -0.73, "F4": -0.62, "F5": -0.6, "F6": -0.6}, "mean_basin_volumes_Å3": {"Ca": 11.9, "Nb": 8.6, "F": 15.2}}, "structure": {"cell": {"a": 5.071, "b": 8.723, "c": 9.766, "beta": 100.72}, "sites": [["Ca", "2a", 0, 0, 0], ["Nb", "4c", 0.0998, 0.6659, 0.2802], ["F", "4c", 0.0938, 0.8156, 0.8551], ["F", "4c", 0.1008, 0.5186, 0.8548], ["F", "4c", 0.153, 0.1639, 0.8545], ["F", "4c", 0.1852, 0.6653, 0.6256], ["F", "4c", 0.2081, 0.0067, 0.6257], ["F", "4c", 0.2106, 0.3259, 0.6254]], "relaxed_in": "r²SCAN+rVV10", "starting_structure": "a guess, made by putting other elements into another crystal's structure, and relaxing or resizing it with learned potentials"}, "ground_state": {"method": "r²SCAN+rVV10", "program": "our DFT code", "energy_above_hull_meV_per_atom": 6, "magnetic_order": "none"}, "notes_on_the_results": {"notes": ["The remaining notes are on the crystal's structure and ground state.", "The crystal's relaxation began in space group P1 with 15 atoms in the primitive cell, and ended within 0.03 Å of the higher symmetry of space group C2."]}, "run_times": {"this_property": ["Our DFT code, r²SCAN+rVV10 single point with Bader charges (15 atoms, 192 k-points): 38 s on 16 vCPUs (AMD EPYC)."]}}